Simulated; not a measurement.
{"title": "O dissolved in Ti₅Si₃, between its sites and at its vacancies", "series": ["Light impurities in Ti₅Si₃, at Si vacancies", "Light impurities in Ti₅Si₃, at Ti vacancies", "Light impurities in Ti₅Si₃, between the sites", "O in silicides, at vacancies", "O in silicides, between the sites"], "method": "Plane-wave PAW DFT in VASP 6.6.1, in a neutral periodic cell of the ideal crystal, of fixed size, with no spin–orbit coupling. The supercells have no spin, though PBEsol tested the guest's main structures for a moment. The learned potentials PET-OMat-S 1.0 and PET-MAD-S 1.6 proposed structures and shaped the optimiser's steps, and give none of the values. r²SCAN relaxed them with quicker settings: a coarse 2×2×2 k-mesh, a smearing of 0.2 eV, a cutoff of 400 eV, and softer PAW datasets, some with fewer semicore shells. Those also gave the guest's force constants, by central differences with the host held still. Its final energies are single points at 500 eV, with the recommended or harder datasets, on a 5×5×4 mesh in the coarse mesh's density (Harris's energy), extrapolated from a smearing of 0.1 eV to none. For those each structure was given any symmetry that it had within 0.1 Å, and stretched to those datasets' lattice, which was relaxed at 800 eV. r²SCAN+rVV10, PBEsol and RPBE gave single points at those structures on the coarse mesh, stretched to each one's own lattice (for r²SCAN+rVV10 only to first order, by the pressure), and take r²SCAN's correction for the mesh and its force constants. Each relaxed its own gases and elements.", "search": "Each potential relaxed the guest from starts all over the crystal and within 2.8 Å of each vacancy, and shook the lowest forms. Forms with a neighbour of another element in the vacancy, and the guest at that neighbour's site, were also sought. r²SCAN screened the unlike low ones by single points, and relaxed the likeliest. A lower form can be missed, and the guest meets no other defect or guest. Twenty random cases were searched again, harder and from another seed but with the same potentials. They gave no lower interstitial, and one trap that was 0.04 eV lower. ", "definitions": "A solution energy is that of putting one guest atom in the crystal, in the lowest form found, and is positive where that costs energy. It's static unless it has the zero-point energies, of the guest and the gas alone. At a vacancy the guest may take the empty site or lie beside it, and the removed atom joins its own pure element (diamond-cubic Si; hexagonal close-packed Ti), so those energies are lower in a crystal that is poor in that element, and the sites are not for one equilibrium. A binding energy is that gained when an interstitial guest meets a vacancy that is already there. A solubility is the guests per host atom in equilibrium with 1 bar of each named gas, for an ideal gas and guests that don't meet. Above about −2 it only says how far the guest's activity must fall for the solution to be dilute, and any compound that the guest forms with the host would cap it. Values at a temperature count the guest's own harmonic vibrations and its equivalent places, but not the host's vibrations, expansion, melting or changes of phase, which can be worth a decade or two. A relaxation volume is the defect's swelling of the crystal at a fixed shape: the rise in the cell's pressure times its volume, over the bulk modulus for an even scaling of the perfect crystal. A free crystal's can differ much where the crystal is anisotropic or its atoms shift under pressure, and a small one even in sign. The strain energy is roughly what the even swelling would release, and hasn't been taken off.", "known_errors": "We found no sound measurement for this sort of guest and host, so these values are unchecked. In tests, a still finer mesh moved solution and binding energies by up to 0.07 eV (6%) in eight cases, harder datasets at 600 eV by up to 0.04 eV (1%) in six, and a self-consistent density moved five solution energies by up to 0.03 eV (1%). Seventeen metals' vacancies were within 3% of a second program's. The fine mesh's own correction can be 0.6 eV (20 to 60%), so the other methods, which borrow it, aren't wholly independent. The cell's size wasn't tested. Relaxation volumes come from the coarse mesh, and were up to 12% off for five interstitials, and probably about 20% for copper's vacancy, though one doubtful test gave 50%.", "host": {"name": "Ti₅Si₃", "structure": "Mn₅Si₃ type", "space_group": "P6_3/mcm (193)", "r²SCAN lattice constants, Å": [7.452, 7.452, 5.116], "r²SCAN bulk modulus, under a uniform stretch with no relaxation, GPa": 154, "supercell": "144 sites, about 13 Å or more from their images", "formation energy, eV per atom": {"r²SCAN": -0.81, "r²SCAN+rVV10": -0.82, "PBEsol": -0.83, "RPBE": -0.75}, "r²SCAN mean Bader charges, e": {"Ti": 1.12, "Si": -1.87}}, "forms": {"as an interstitial": {"solution energy, eV": {"from O₂ gas": {"static": {"r²SCAN": -5.71, "r²SCAN+rVV10": -5.88, "PBEsol": -5.7, "RPBE": -4.84}, "with zero-point energies": {"r²SCAN": -5.69, "r²SCAN+rVV10": -5.86, "PBEsol": -5.68, "RPBE": -4.82}}, "from H₂O, leaving H₂": {"static": {"r²SCAN": -3.22, "r²SCAN+rVV10": -3.39, "PBEsol": -3.06, "RPBE": -2.47}, "with zero-point energies": {"r²SCAN": -3.46, "r²SCAN+rVV10": -3.63, "PBEsol": -3.3, "RPBE": -2.7}}}, "agreement": "r²SCAN, r²SCAN+rVV10, PBEsol and RPBE put the static solution energy from O₂ gas from -5.88 to -4.84 eV, a spread of 18% of r²SCAN's value.", "log₁₀ of the solubility in this form": {"under O₂": {"100 °C": {"r²SCAN": 71.6, "r²SCAN+rVV10": 73.8, "PBEsol": 71.5, "RPBE": 59.8}, "400 °C": {"r²SCAN": 37.3, "r²SCAN+rVV10": 38.6, "PBEsol": 37.2, "RPBE": 30.7}, "800 °C": {"r²SCAN": 21.5, "r²SCAN+rVV10": 22.3, "PBEsol": 21.4, "RPBE": 17.4}}, "under H₂O and H₂": {"100 °C": {"r²SCAN": 43.3, "r²SCAN+rVV10": 45.6, "PBEsol": 41.1, "RPBE": 33.0}, "400 °C": {"r²SCAN": 22.8, "r²SCAN+rVV10": 24.0, "PBEsol": 21.6, "RPBE": 17.1}, "800 °C": {"r²SCAN": 13.4, "r²SCAN+rVV10": 14.2, "PBEsol": 12.7, "RPBE": 9.8}}}, "r²SCAN's lowest form": {"form": "The guest lies 2.26 Å from the nearest site, which is one of Ti.", "guest's nearest atoms' distances, Å": {"Ti": [2.19, 2.19, 2.19, 2.19, 2.19, 2.19]}, "guest's Bader charge, e": -1.42, "guest's Bader volume, Å³": 10.6, "quanta of the guest's vibrations, meV": [43, 46, 46], "relaxation volume, Å³": -2.1, "strain energy of the fixed cell, eV": 0.0, "atoms around the guest (x y z from it, Å)": "Ti 0.90 1.56 -1.25; Ti -1.80 0.00 -1.25; Ti 0.90 -1.56 -1.25; Ti -0.90 1.56 1.25; Ti 1.80 0.00 1.25; Ti -0.90 -1.56 1.25; Si -1.48 2.57 -1.32; Si 2.96 0.00 -1.32; Si -1.48 -2.57 -1.32; Si 1.48 2.57 1.32; Si -2.96 0.00 1.32; Si 1.48 -2.57 1.32"}}, "at the Si vacancy": {"lone vacancy's formation energy, eV": {"r²SCAN": 4.09, "r²SCAN+rVV10": 4.19, "PBEsol": 4.18, "RPBE": 3.74}, "solution energy, with the making of the vacancy, eV": {"from O₂ gas": {"static": {"r²SCAN": -0.87, "r²SCAN+rVV10": -0.89, "PBEsol": -0.71, "RPBE": -0.5}, "with zero-point energies": {"r²SCAN": -0.86, "r²SCAN+rVV10": -0.88, "PBEsol": -0.7, "RPBE": -0.48}}, "from H₂O, leaving H₂": {"static": {"r²SCAN": 1.61, "r²SCAN+rVV10": 1.59, "PBEsol": 1.93, "RPBE": 1.87}, "with zero-point energies": {"r²SCAN": 1.37, "r²SCAN+rVV10": 1.35, "PBEsol": 1.69, "RPBE": 1.64}}}, "binding energy, eV": {"static": {"r²SCAN": -0.75, "r²SCAN+rVV10": -0.79, "PBEsol": -0.82, "RPBE": -0.6}, "with zero-point energies": {"r²SCAN": -0.74, "r²SCAN+rVV10": -0.78, "PBEsol": -0.81, "RPBE": -0.59}}, "agreement": "r²SCAN, r²SCAN+rVV10, PBEsol and RPBE put the static binding energy from -0.82 to -0.60 eV, a spread of 29% of r²SCAN's value.", "note": "The guest is hardly bound, or repelled, at the places tried near that vacancy, and one further off may bind it more.", "in r²SCAN": {"form": "The guest lies 1.04 Å from the nearest site, which is one of Si. Site with no atom of its own within 0.7 Å: Si (1.0 Å from the guest).", "guest's nearest atoms' distances, Å": {"Ti": [1.97, 1.97, 2.02]}, "guest's Bader charge, e": -1.36, "guest's Bader volume, Å³": 12.5, "quanta of the guest's vibrations, meV": [37, 38, 46], "relaxation volume, Å³": -3.0, "strain energy of the fixed cell, eV": 0.0, "atoms around the guest (x y z from it, Å)": "Ti 1.90 -0.16 0.50; Ti -0.82 -1.73 0.50; Ti 0.12 -0.20 -2.00; Ti 0.93 2.44 -0.69; Ti -2.58 0.42 -0.69; Ti 0.07 -0.12 3.25; Si -1.27 2.20 -2.04; Si 2.50 0.76 -2.02; Si -1.90 -1.78 -2.02; Ti 0.98 2.57 1.85; Ti -2.71 0.44 1.85"}}, "at the Ti vacancy": {"site": "Ti has 2 kinds of site, and its lowest vacancy found is on the Wyckoff site 4d alone, and on the site 6g with the guest, so the binding energy includes that move.", "lone vacancy's formation energy, eV": {"r²SCAN": 2.88, "r²SCAN+rVV10": 2.95, "PBEsol": 2.99, "RPBE": 2.66}, "solution energy, with the making of the vacancy, eV": {"from O₂ gas": {"static": {"r²SCAN": -2.23, "r²SCAN+rVV10": -2.27, "PBEsol": -2.08, "RPBE": -1.66}, "with zero-point energies": {"r²SCAN": -2.21, "r²SCAN+rVV10": -2.24, "PBEsol": -2.05, "RPBE": -1.63}}, "from H₂O, leaving H₂": {"static": {"r²SCAN": 0.26, "r²SCAN+rVV10": 0.22, "PBEsol": 0.56, "RPBE": 0.71}, "with zero-point energies": {"r²SCAN": 0.03, "r²SCAN+rVV10": -0.01, "PBEsol": 0.33, "RPBE": 0.49}}}, "binding energy, eV": {"static": {"r²SCAN": -0.6, "r²SCAN+rVV10": -0.66, "PBEsol": -0.64, "RPBE": -0.52}, "with zero-point energies": {"r²SCAN": -0.6, "r²SCAN+rVV10": -0.66, "PBEsol": -0.64, "RPBE": -0.52}}, "agreement": "r²SCAN, r²SCAN+rVV10, PBEsol and RPBE put the static binding energy from -0.66 to -0.52 eV, a spread of 23% of r²SCAN's value.", "note": "The guest is hardly bound, or repelled, at the places tried near that vacancy, and one further off may bind it more.", "in r²SCAN": {"form": "The guest lies 2.07 Å from the nearest site, which is one of Ti. Site with no atom of its own within 0.7 Å: Ti (2.5 Å from the guest).", "guest's nearest atoms' distances, Å": {"Ti": [2.06, 2.13, 2.13, 2.17, 2.17]}, "guest's Bader charge, e": -1.37, "guest's Bader volume, Å³": 11.6, "quanta of the guest's vibrations, meV": [45, 48, 51], "relaxation volume, Å³": -2.1, "strain energy of the fixed cell, eV": 0.0, "atoms around the guest (x y z from it, Å)": "Ti -0.85 1.48 1.16; Ti -0.79 -1.64 1.11; Ti 1.82 -0.13 1.11; Ti -1.70 -0.11 -1.35; Ti 0.94 1.42 -1.35; Si -2.90 -0.12 1.19; Si 1.56 2.45 1.19; Si -1.43 2.47 -1.45; Si -1.33 -2.67 -1.43; Si 2.98 -0.18 -1.43; Si 1.55 -2.69 1.31"}}}, "run_times": ["a perfect crystal, relaxed in r²SCAN in VASP, 4 runs (2 to 16 atoms): 74 to 978 s each on 32 vCPUs (AMD EPYC, Intel Xeon).", "a perfect crystal, relaxed in PBEsol in VASP, 3 runs (2 to 16 atoms): 35 to 605 s each on 32 vCPUs (AMD EPYC).", "a perfect crystal, relaxed in RPBE in VASP, 3 runs (2 to 16 atoms): 33 to 702 s each on 32 vCPUs (AMD EPYC, Intel Xeon).", "a perfect crystal, relaxed in r²SCAN+rVV10 in VASP, 3 runs (2 to 16 atoms): 77 to 1,237 s each on 32 vCPUs (AMD EPYC).", "a reference gas, relaxed in r²SCAN in VASP, with its vibrations, 3 runs (2 to 3 atoms): 197 to 478 s each on 16 vCPUs (AMD EPYC).", "a reference gas, relaxed in PBEsol in VASP, with its vibrations, 3 runs (2 to 3 atoms): 195 to 297 s each on 16 vCPUs (AMD EPYC, Intel Xeon).", "a reference gas, relaxed in RPBE in VASP, with its vibrations, 3 runs (2 to 3 atoms): 90 to 297 s each on 16 vCPUs (AMD EPYC, Intel Xeon).", "a reference gas, relaxed in r²SCAN+rVV10 in VASP, with its vibrations, 3 runs (2 to 3 atoms): 550 to 1,077 s each on 16 vCPUs (AMD EPYC).", "single points in r²SCAN and r²SCAN+rVV10 in VASP, with Bader charges by critic2, and r²SCAN's levels on the fine mesh, 8 runs (143 to 145 atoms): 5,088 to 17,495 s each on 32 vCPUs (AMD EPYC).", "a PBEsol single point in VASP, on the coarse mesh, 8 runs (143 to 145 atoms): 1,165 to 2,165 s each on 16 vCPUs (AMD EPYC, Intel Xeon).", "a RPBE single point in VASP, on the coarse mesh, 8 runs (143 to 145 atoms): 1,519 to 2,696 s each on 16 vCPUs (AMD EPYC, Intel Xeon).", "a search for forms and paths with the learned potential PET-OMat-S 1.0, which only proposes structures (145 atoms): 894 s on 8 vCPUs (AMD EPYC).", "a search for forms and paths with the learned potential PET-MAD-S 1.6, which only proposes structures (145 atoms): 1,324 s on 8 vCPUs (Intel Xeon).", "the choice of the next runs, with any further paths from the learned potential PET-OMat-S 1.0, 3 runs: 2 to 3 s each on 4 vCPUs (AMD EPYC).", "a r²SCAN single point in VASP, to screen a proposed structure, 18 runs (143 to 145 atoms): 1,258 to 2,051 s each on 16 vCPUs (AMD EPYC, Intel Xeon).", "a r²SCAN relaxation in VASP, with the guest's force constants, 4 runs (144 to 145 atoms): 3,248 to 6,029 s each on 32 vCPUs (AMD EPYC, Intel Xeon).", "a r²SCAN search for a saddle in VASP, with the guest's force constants and a descent to its ends, 2 runs (145 atoms): 8,465 to 9,094 s each on 32 vCPUs (AMD EPYC, Intel Xeon).", "PBEsol single points in VASP, with and without spin, 4 runs (144 to 145 atoms): 4,400 to 4,867 s each on 16 vCPUs (AMD EPYC, Intel Xeon).", "a search for single sites' forms with the learned potential PET-MAD-S 1.6, which only proposes structures, 2 runs (143 atoms): 590 to 651 s each on 4 vCPUs (AMD EPYC).", "a search for single sites' forms with the learned potential PET-OMat-S 1.0, which only proposes structures, 2 runs (143 atoms): 392 to 451 s each on 4 vCPUs (AMD EPYC).", "a r²SCAN relaxation in VASP, 2 runs (143 atoms): 2,136 to 2,304 s each on 32 vCPUs (AMD EPYC).", "a search for the guest's forms at a vacancy with the learned potential PET-OMat-S 1.0, which only proposes structures, 4 runs (144 atoms): 182 to 370 s each on 8 vCPUs (AMD EPYC).", "a search for the guest's forms at a vacancy with the learned potential PET-MAD-S 1.6, which only proposes structures, 2 runs (144 atoms): 355 to 560 s each on 8 vCPUs (AMD EPYC, Intel Xeon)."]}